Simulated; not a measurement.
{"formula": "Mg4ZrPt15", "space_group": "P4/mmm", "property": "Bader charges", "method": {"name": "r²SCAN, with Bader's analysis of the density", "program": "our DFT code", "known_error": "In our tests on over 100 crystals, our DFT code's and VASP's mean charges of an element differed by 0.01 e in the median, and by about 0.3 e at most, in perchlorates, where our DFT code's match a calculation with all the electrons."}, "notes": ["Sites are numbered by element in the order of the structure's list, and are given only where an element's atoms differ by 0.05 e or more.", "A Bader charge is not an oxidation state: in a salt it's usually smaller, and in an alloy it also counts how the atoms share the space.", "Our own script averages the atoms' charges, and gives any maximum of the density on a bond between two like atoms of a non-metal or metalloid to those atoms.", "Electrons between the atoms, as in an electride, count as an atom's unless the density has a maximum there.", "The values leave out spin–orbit coupling."], "structure": {"cell": {"a": 3.952, "c": 19.683}, "sites": [["Mg", "2g", 0, 0, 0.2037], ["Mg", "2g", 0, 0, 0.4005], ["Zr", "1a", 0, 0, 0], ["Pt", "1c", 0.5, 0.5, 0], ["Pt", "2e", 0, 0.5, 0.5], ["Pt", "2h", 0.5, 0.5, 0.2024], ["Pt", "2h", 0.5, 0.5, 0.401], ["Pt", "4i", 0, 0.5, 0.1026], ["Pt", "4i", 0, 0.5, 0.3018]], "relaxed_in": "r²SCAN", "starting_structure": "a guess, made by putting other elements into another crystal's structure, and relaxing or resizing it with learned potentials"}, "values": {"mean_charges_e": {"Mg": 1.66, "Zr": 1.95, "Pt": -0.57}, "charges_of_unlike_sites_e": {"Pt1": -0.64, "Pt2": -0.56, "Pt3": -0.57, "Pt4": -0.54, "Pt5": -0.59, "Pt6": -0.57}, "mean_basin_volumes_Å3": {"Mg": 4.9, "Zr": 11.2, "Pt": 18.4}}, "ground_state": {"method": "r²SCAN", "program": "our DFT code", "energy_above_hull_meV_per_atom": 5, "magnetic_order": "none"}, "run_times": {"this_property": ["Our DFT code, r²SCAN single point with Bader charges (20 atoms, 864 k-points): 23 s on 16 vCPUs (AMD EPYC)."]}}